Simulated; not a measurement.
{"series": "Adsorption of the hydrides of group 15 on TiN(111), with a full layer of NH in the places of the next N", "what_changes": "the element", "about": "These values are gathered from the members' own records, and the series may have further members that aren't given here. A pair of members is compared in the methods that have both. The methods disagree on it if two put it in opposite orders, each by more than any stated margin, and it's otherwise too close to tell if one is within that margin. Signs are counted likewise. A percentage is null where the mean size is within the margin. Agreement between methods doesn't show that they're right.", "quantities": [{"quantity": "adsorption energy, in eV", "methods_and_checks": ["Plane-wave PAW DFT, with one adsorbate in a periodic slab's cell. A learned potential proposed the poses, r²SCAN+rVV10 relaxed the best, and the other functionals took its lowest structure, which they relaxed again on metals and left as it was elsewhere, so another form may be lower in them. Each value is for the lowest structure found in which the adsorbate stays whole, counted from the clean slab and the free adsorbate, and is negative for binding. A member that reacted in every start, or in effect in its lowest structure, is missing. Reactions weren't searched for and no barrier was calculated, so a member with no remark on a lower product may be only metastable too. Members can also differ in their cell, as each one's coverage shows, and unlike surfaces in their slab's thickness and in how fully they're ended."], "members": [{"member": "NH3", "note": "1.1 per nm²; hydrogen-bonded; its class is unchecked against measurements", "r²SCAN+rVV10": -0.23, "rev-vdW-DF2": -0.2, "vdW-DF2": -0.2}, {"member": "PH3", "note": "1.1 per nm²; no bond to the surface; its class is unchecked against measurements", "r²SCAN+rVV10": -0.21, "rev-vdW-DF2": -0.2, "vdW-DF2": -0.21}, {"member": "AsH3", "note": "1.1 per nm²; no bond to the surface; its class is unchecked against measurements", "r²SCAN+rVV10": -0.23, "rev-vdW-DF2": -0.2, "vdW-DF2": -0.22}], "agreement": {"margin": 0.05, "all methods": {"on_each_member's_sign": {"agree": 3, "disagree": 0}, "on_each_pair's_order": {"agree": 0, "disagree": 0, "too_close_to_tell": 3}}, "rev-vdW-DF2 against r²SCAN+rVV10": {"on_each_member's_sign": {"agree": 3, "disagree": 0}, "on_each_pair's_order": {"agree": 0, "disagree": 0, "too_close_to_tell": 3}, "mean_difference": 0.0233, "mean_absolute_difference_as_percent_of_the_mean_size": 10.4, "mean_absolute_difference_in_changes_between_members_as_percent_of_their_mean_size": null}, "vdW-DF2 against r²SCAN+rVV10": {"on_each_member's_sign": {"agree": 3, "disagree": 0}, "on_each_pair's_order": {"agree": 0, "disagree": 0, "too_close_to_tell": 3}, "mean_difference": 0.0133, "mean_absolute_difference_as_percent_of_the_mean_size": 6.0, "mean_absolute_difference_in_changes_between_members_as_percent_of_their_mean_size": null}}}]}